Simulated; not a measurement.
{"property": "local vibrational modes of a defect", "host": "zinc-blende CdTe", "formula": "CdTe", "defect": "Ag on a site of Cd paired with an interstitial H", "symbol": "Ag_Cd–H_i", "charge": "0", "space_group_of_the_host": "F-43m", "series": ["Local modes of an interstitial H paired with another defect, in zinc-blende CdTe", "Local modes of Ag_Cd–H_i in zinc-blende CdTe, by charge", "Local modes of Ag_Cd–H_i(0) across hosts"], "method": "Every value is calculated by DFT, and not measured, in the plane-wave PAW program VASP 6.6.1, and is in the meta-GGA r²SCAN unless it's under another method's name. The cell has 64 sites, on the lattice of r²SCAN in our DFT code, with a shifted 2×2×2 k-mesh, a cutoff of 500 eV and the PAW files Ag_sv_GW, Cd_GW, H_GW and Te_GW. Each run began with a rough one in PBEsol. The form and spin that it starts from were the lowest at this charge in HSE06, in a search of many sites, shapes and spins in our DFT code, on an earlier build, in which this charge is stable for some Fermi levels. That leaves out states whose carrier spreads into the host's bands. Such a search misses a lower form in about 4% of cases. r²SCAN relaxed that start, and moved the light atom (H#1) by ±0.02 Å along three axes. The other force constants began as the perfect supercell's in r²SCAN, with guessed springs for new bonds. Those that a local mode needs were then calculated, by further moves along it, until at least 95% of it lay along calculated moves. That analysis is by our own code. To compare methods, r²SCAN, the screened hybrid HSE06 and the GGAs PBEsol and RPBE were each set to relax the defect in a cell of 64 sites with one k-point, and to move it there along the highest of those modes, up to three (only the highest of a degenerate set), allowing for a small change in their shape. All keep that one lattice. Each method's own would change its values. A stretch's anharmonic levels solve Schrödinger's equation on r²SCAN's curve along that mode alone. That leaves out its coupling to bends, rotation and the neighbours' own motion, which matters most for H between two atoms or in a strong hydrogen bond. There is no dispersion term, spin–orbit coupling, temperature or zero-point expansion of the lattice.", "lab_check": "For modes of H, r²SCAN passed a check against 43 measured lines, mostly stretches, in Si, Ge, III–V and II–VI compounds and oxides. Taking the anharmonic fundamental where one is given, it was 3.3% off on average and 12% at worst, and its changes between defects in one host were 15% off, with the right sign in all 61 that were over 3%. Ten of those stretches have only a harmonic value, which was 5% too high on average. With the same anharmonic shifts, HSE06 was about 4% off (mostly too high), PBEsol 6% (mostly too low) and RPBE 3%. Over both H and heavier atoms, 45 isotope shifts were 4.6% off. Most of the measured lines were read in abstracts, reviews and tables, and no mode in a gap of the host's bands was among them.", "known_error": "No larger cell was tried in this host. In silicon, a cell of this size with this k-mesh mostly gave wavenumbers up to 3% lower than one of 216 sites, and another structure for H beside Pt or Ag. Harder PAW files at 950 eV changed 115 defects' modes by 0.5% on average and 7% at most. Moving every atom changed three defects' by at most 0.2%. A mode near a band's edge can count as local in one cell and not in another, and one can be missed if it's weakly localised, above all in a gap, or if it lies mostly on a displaced neighbour. Under 1,000 cm⁻¹ HSE06's values, which come from its forces, are now and then rough. ", "definitions": "A local mode here lies outside the perfect crystal's phonon bands (over 1% above their top, or in a gap and 2.5% clear of them), and has at least 30% of its kinetic energy on the light atoms and their neighbours. The defect's other atoms may have modes of their own, which are given apart, and only where they were calculated and lie over 2% above the bands. The point group is that of the atoms within about 3 Å of the defect, to 0.05 Å. Modes that it makes degenerate are given as one, at their mean, since the cell's shape and its k-points can split them, and can lower the point group too. Wavenumbers are harmonic unless they're called anharmonic, and are for each element's commonest isotope. Whether a mode shows in infrared absorption or Raman scattering isn't calculated. A light atom's force constants and own wavenumbers are with every other atom held, along its three principal axes, and aren't lines of a spectrum. Its quartiles are those of the wavenumbers among which its kinetic energy along that axis is shared once all atoms move. Inside the host's bands these are rough, since they rest mostly on the perfect crystal's force constants, and are no sharp lines. A small v is a vacancy.", "notes": ["HSE06 has no values, as by our test it relaxed to another structure, or put the unpaired electrons elsewhere."], "structure_in_r²SCAN": {"shape": "One Ag lies 0.56 Å from a 4-fold site of Cd, with 1 H at 2.01 Å and 3 Te at 2.73 Å. One H lies between the sites, with 1 Te at 1.71 Å and 1 Ag at 2.01 Å. Those two atoms are 2.01 Å apart.", "point_group": "C3v", "atoms_Å": {"H#1": "0.000 0.000 0.000", "Te#2": "-0.986 -0.981 0.987", "Ag#3": "1.162 1.167 -1.160"}, "largest_force_left_eV/Å": 0.007}, "electrons_in_r²SCAN": {"net_spin_μB": 0, "least_gap_within_one_spin_at_the_k_point_eV": 2.0, "energies_of_other_net_spins_above_it_unrelaxed_with_64_sites_and_one_k_point_eV": {"2 μB": 1.97}}, "top_of_the_host's_phonon_bands_in_r²SCAN": "158 cm⁻¹, from the force constants of a perfect cell of 216 sites. Those lack the long-range field of the longest longitudinal optical waves, which may lie higher, or in a gap. Without that field a gap among the optical bands can also close, and a mode in it then isn't listed.", "local_modes": [{"r²SCAN_wavenumber_cm⁻¹": 1746, "degeneracy": 1, "lies": "1003% above the host's phonon bands", "motion": "It mainly stretches Te#2–H#1.", "shares_of_its_kinetic_energy": {"H#1": 0.99}, "moves_for_a_longest_of_1": {"H#1": "0.58 0.57 -0.58"}, "changes_of_bonds_with_those_moves": {"H#1–Te#2": 1.01, "H#1–Ag#3": -1.0}, "direction_of_H#1's_move": "0° from a ⟨111⟩ direction", "isotopes_in_r²SCAN": [{"change": "D in place of H at H#1", "wavenumber_cm⁻¹": 1240, "shift_cm⁻¹": -506.0, "ratio_of_H's_to_D's": 1.408}], "anharmonic_in_r²SCAN": {"fundamental_cm⁻¹": 1676, "change_from_the_harmonic_%": -4.0, "first_overtone_cm⁻¹": 3328, "fundamental_with_D_cm⁻¹": 1200, "ratio_of_H's_to_D's": 1.397, "change_in_Te#2–H#1_in_Å_and_energy_in_eV": ["-0.354 1.396", "-0.177 0.246", "0.000 0.000", "0.177 0.130", "0.354 0.423", "0.531 0.915"], "notes": ["Of the terms that are left out, the neighbours' giving way to its mean pull would by itself lower it by roughly 3%."]}, "by_method_with_64_sites_and_one_k_point_cm⁻¹": {"r²SCAN": 1754, "PBEsol": 1629, "RPBE": 1727}, "methods'_range_as_%_of_their_mean": 7.4}, {"r²SCAN_wavenumber_cm⁻¹": 394, "degeneracy": 2, "split_in_this_cell_into_cm⁻¹": [400, 387], "lies": "149% above the host's phonon bands", "motion": "H#1 moves across its bonds to Te#2 and Ag#3: a bend, or wag.", "shares_of_its_kinetic_energy": {"H#1": 0.98}, "isotopes_in_r²SCAN": [{"change": "D in place of H at H#1", "no_value": "It then mixes with other modes, or no longer counts as local."}], "by_method_with_64_sites_and_one_k_point_cm⁻¹": {"r²SCAN": 392, "PBEsol": 401, "RPBE": 380}, "methods'_range_as_%_of_their_mean": 5.4}], "light_atoms_in_r²SCAN": [{"atom": "H#1", "neighbours_Å": {"Te#2": 1.706, "Ag#3": 2.014}, "angle_between_them_°": 180, "principal_axes": [{"axis": "-0.58 -0.57 0.58", "force_constant_eV/Å²": 11.2, "own_wavenumber_cm⁻¹": 1739, "quartiles_cm⁻¹": [1750, 1750, 1750]}, {"axis": "0.20 0.59 0.78", "force_constant_eV/Å²": 0.59, "own_wavenumber_cm⁻¹": 398, "quartiles_cm⁻¹": [400, 400, 400]}, {"axis": "-0.79 0.57 -0.22", "force_constant_eV/Å²": 0.55, "own_wavenumber_cm⁻¹": 384, "quartiles_cm⁻¹": [390, 390, 390]}], "harmonic_zero_point_energy_saved_by_D_meV": 45}], "bonds_by_method_with_64_sites_and_one_k_point_Å": {"H#1–Te#2": {"r²SCAN": 1.704, "PBEsol": 1.739, "RPBE": 1.717}}, "host_crystal": {"primitive_cell_Å": ["3.2787 -3.2787 0.0000", "-3.2787 0.0000 -3.2787", "3.2787 3.2787 0.0000"], "supercell_matrices": {"64 sites": [[-2, -4, -2], [-2, 0, 2], [-2, 0, -2]]}}, "run_times": ["r²SCAN relaxation, force constants and local modes, in VASP, in the small cell, on a 2×2×2 k-mesh (65 atoms): 9,893 s on 32 vCPUs (Intel Xeon).", "r²SCAN relaxation and displacements, in VASP, in the small cell (65 atoms): 1,434 s on 32 vCPUs (Intel Xeon).", "HSE06 relaxation and displacements, in VASP, in the small cell (65 atoms): 3,782 s on 32 vCPUs (AMD EPYC).", "PBEsol relaxation and displacements, in VASP, in the small cell (65 atoms): 485 s on 32 vCPUs (AMD EPYC).", "RPBE relaxation and displacements, in VASP, in the small cell (65 atoms): 438 s on 32 vCPUs (AMD EPYC).", "r²SCAN single point at another spin, in VASP, in the small cell (65 atoms): 185 s on 32 vCPUs (Intel Xeon)."]}